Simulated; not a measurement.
{"series": "Ordered monolayers: R = pentafluorophenyl; R–SH → RS* + ½ H₂", "what_changes": "the face", "about": "These values are gathered from the members' own records, and the series may have further members that aren't given here. A pair of members is compared in the methods that have both. The methods disagree on it if two put it in opposite orders, each by more than any stated margin, and it's otherwise too close to tell if one is within that margin. Signs are counted likewise. A percentage is null where the mean size is within the margin. Agreement between methods doesn't show that they're right.", "quantities": [{"quantity": "the energy of the equation, per molecule, in eV", "methods_and_checks": ["Plane-wave PAW DFT in VASP 6.6.1, at 0 K with no vibrations. rev-vdW-DF2 relaxed the structures, and r²SCAN+rVV10, optB88-vdW and BEEF-vdW are single points on those. Each member's value is that of its density nearest to close packing, of up to three, leaving out any so crowded that a sparser layer is over 0.1 eV lower per molecule and lower even per area, and if possible any with an unbound molecule. Its note gives that density, which also moves its values. These calculations missed our marks against measured monolayers, as their changes of work function are off by 69 to 87%, mostly too negative, and their energies are unchecked. A second, harder search of 55 random layers found a packing over 0.1 eV lower for 3 of them, by up to 0.3 eV (16%). It moved their changes of work function, which depend strongly on the packing, by about 0.14 eV (12%) on average, and by up to 1.6 eV."], "members": [{"member": "bare Ag(111)", "note": "At 3.47 molecules per nm².", "rev-vdW-DF2": -1.01, "r²SCAN+rVV10": -1.31, "optB88-vdW": -1.22, "BEEF-vdW": -0.69}, {"member": "bare Al(111)", "note": "At 3.63 molecules per nm². This slab is thin: in single points with six more planes, three layers bound 0.05 to 0.14 eV (3 to 4%) more weakly, and their changes of work function were up to 0.1 eV (8%) more negative.", "rev-vdW-DF2": -1.43, "r²SCAN+rVV10": -1.5, "optB88-vdW": -1.66, "BEEF-vdW": -1.28}, {"member": "bare Au(111)", "note": "At 3.43 molecules per nm².", "rev-vdW-DF2": -0.8, "r²SCAN+rVV10": -1.01, "optB88-vdW": -0.97, "BEEF-vdW": -0.37}, {"member": "bare Co(0001)", "note": "At 3.81 molecules per nm².", "rev-vdW-DF2": -1.94, "r²SCAN+rVV10": -2.05, "optB88-vdW": -2.05, "BEEF-vdW": -1.52}, {"member": "bare Cu(100)", "note": "At 3.94 molecules per nm².", "rev-vdW-DF2": -1.78, "r²SCAN+rVV10": -2.18, "optB88-vdW": -1.93, "BEEF-vdW": -1.47}, {"member": "bare Cu(111)", "note": "At 3.64 molecules per nm².", "rev-vdW-DF2": -1.27, "r²SCAN+rVV10": -1.67, "optB88-vdW": -1.42, "BEEF-vdW": -0.86}, {"member": "bare Ir(111)", "note": "At 3.93 molecules per nm². ", "rev-vdW-DF2": -1.71, "r²SCAN+rVV10": -2.01, "optB88-vdW": -1.84, "BEEF-vdW": -1.29}, {"member": "bare Mo(110)", "note": "At 3.58 molecules per nm².", "rev-vdW-DF2": -2.72, "r²SCAN+rVV10": -2.97, "optB88-vdW": -2.84, "BEEF-vdW": -2.49}, {"member": "bare Ni(111)", "note": "At 3.85 molecules per nm².", "rev-vdW-DF2": -1.86, "r²SCAN+rVV10": -2.18, "optB88-vdW": -1.98, "BEEF-vdW": -1.47}, {"member": "bare NiAl(110)", "note": "At 3.46 molecules per nm².", "rev-vdW-DF2": -1.36, "r²SCAN+rVV10": -1.57, "optB88-vdW": -1.51, "BEEF-vdW": -1.04}, {"member": "bare Rh(111)", "note": "At 4.02 molecules per nm².", "rev-vdW-DF2": -2.05, "r²SCAN+rVV10": -2.4, "optB88-vdW": -2.14, "BEEF-vdW": -1.69}, {"member": "bare Ru(0001)", "note": "At 3.97 molecules per nm².", "rev-vdW-DF2": -2.36, "r²SCAN+rVV10": -2.66, "optB88-vdW": -2.44, "BEEF-vdW": -2.03}, {"member": "bare RuAl(110)", "note": "At 3.99 molecules per nm². Another packing fell 0.27 eV a molecule lower in rev-vdW-DF2, as its C–F bond parted, so this layer may not last.", "rev-vdW-DF2": -2.17, "r²SCAN+rVV10": -2.44, "optB88-vdW": -2.3, "BEEF-vdW": -1.78}, {"member": "bare Ta(110)", "note": "At 3.26 molecules per nm². A ring has leant over, and binds the metal through its own carbons, so its values are unlike an upright layer's, which in BEEF-vdW is often the lower.", "rev-vdW-DF2": -3.38, "r²SCAN+rVV10": -3.86, "optB88-vdW": -3.28, "BEEF-vdW": -2.62}, {"member": "bare TiN(100)", "note": "At 3.74 molecules per nm².", "rev-vdW-DF2": -1.62, "r²SCAN+rVV10": -1.92, "optB88-vdW": -1.92, "BEEF-vdW": -1.37}, {"member": "bare W(110)", "note": "At 3.54 molecules per nm². Another packing fell 1.58 eV a molecule lower in rev-vdW-DF2, as its C–F bond parted, so this layer may not last.", "rev-vdW-DF2": -2.62, "r²SCAN+rVV10": -2.88, "optB88-vdW": -2.71, "BEEF-vdW": -2.38}], "agreement": {"margin": 0.1, "all methods": {"on_each_member's_sign": {"agree": 16, "disagree": 0}, "on_each_pair's_order": {"agree": 104, "disagree": 2, "too_close_to_tell": 14}}, "r²SCAN+rVV10 against rev-vdW-DF2": {"on_each_member's_sign": {"agree": 16, "disagree": 0}, "on_each_pair's_order": {"agree": 109, "disagree": 2, "too_close_to_tell": 9}, "mean_difference": -0.283, "mean_absolute_difference_as_percent_of_the_mean_size": 15.1, "mean_absolute_difference_in_changes_between_members_as_percent_of_their_mean_size": 15.1}, "optB88-vdW against rev-vdW-DF2": {"on_each_member's_sign": {"agree": 16, "disagree": 0}, "on_each_pair's_order": {"agree": 110, "disagree": 0, "too_close_to_tell": 10}, "mean_difference": -0.133, "mean_absolute_difference_as_percent_of_the_mean_size": 7.7, "mean_absolute_difference_in_changes_between_members_as_percent_of_their_mean_size": 11.3}, "BEEF-vdW against rev-vdW-DF2": {"on_each_member's_sign": {"agree": 16, "disagree": 0}, "on_each_pair's_order": {"agree": 107, "disagree": 0, "too_close_to_tell": 13}, "mean_difference": 0.358, "mean_absolute_difference_as_percent_of_the_mean_size": 19.0, "mean_absolute_difference_in_changes_between_members_as_percent_of_their_mean_size": 17.8}}}, {"quantity": "the change of work function, in eV", "methods_and_checks": ["Plane-wave PAW DFT in VASP 6.6.1, at 0 K with no vibrations. rev-vdW-DF2 relaxed the structures, and r²SCAN+rVV10, optB88-vdW and BEEF-vdW are single points on those. Each member's value is that of its density nearest to close packing, of up to three, leaving out any so crowded that a sparser layer is over 0.1 eV lower per molecule and lower even per area, and if possible any with an unbound molecule. Its note gives that density, which also moves its values. These calculations missed our marks against measured monolayers, as their changes of work function are off by 69 to 87%, mostly too negative, and their energies are unchecked. A second, harder search of 55 random layers found a packing over 0.1 eV lower for 3 of them, by up to 0.3 eV (16%). It moved their changes of work function, which depend strongly on the packing, by about 0.14 eV (12%) on average, and by up to 1.6 eV."], "members": [{"member": "bare Ag(111)", "note": "At 3.47 molecules per nm².", "rev-vdW-DF2": 0.91, "r²SCAN+rVV10": 0.97, "optB88-vdW": 1.0, "BEEF-vdW": 1.15}, {"member": "bare Al(111)", "note": "At 3.63 molecules per nm². This slab is thin: in single points with six more planes, three layers bound 0.05 to 0.14 eV (3 to 4%) more weakly, and their changes of work function were up to 0.1 eV (8%) more negative.", "rev-vdW-DF2": 0.88, "r²SCAN+rVV10": 0.78, "optB88-vdW": 0.95, "BEEF-vdW": 0.99}, {"member": "bare Au(111)", "note": "At 3.43 molecules per nm².", "rev-vdW-DF2": 0.14, "r²SCAN+rVV10": 0.21, "optB88-vdW": 0.17, "BEEF-vdW": 0.38}, {"member": "bare Co(0001)", "note": "At 3.81 molecules per nm².", "rev-vdW-DF2": 0.06, "r²SCAN+rVV10": -0.03, "optB88-vdW": 0.15, "BEEF-vdW": 0.3}, {"member": "bare Cu(100)", "note": "At 3.94 molecules per nm².", "rev-vdW-DF2": 0.38, "r²SCAN+rVV10": 0.3, "optB88-vdW": 0.44, "BEEF-vdW": 0.6}, {"member": "bare Cu(111)", "note": "At 3.64 molecules per nm².", "rev-vdW-DF2": 0.24, "r²SCAN+rVV10": 0.17, "optB88-vdW": 0.32, "BEEF-vdW": 0.43}, {"member": "bare Ir(111)", "note": "At 3.93 molecules per nm². ", "rev-vdW-DF2": -0.33, "r²SCAN+rVV10": -0.34, "optB88-vdW": -0.26, "BEEF-vdW": -0.13}, {"member": "bare Mo(110)", "note": "At 3.58 molecules per nm².", "rev-vdW-DF2": 0.21, "r²SCAN+rVV10": 0.11, "optB88-vdW": 0.27, "BEEF-vdW": 0.41}, {"member": "bare Ni(111)", "note": "At 3.85 molecules per nm².", "rev-vdW-DF2": -0.09, "r²SCAN+rVV10": 0.03, "optB88-vdW": -0.02, "BEEF-vdW": 0.16}, {"member": "bare NiAl(110)", "note": "At 3.46 molecules per nm².", "rev-vdW-DF2": 0.26, "r²SCAN+rVV10": 0.11, "optB88-vdW": 0.33, "BEEF-vdW": 0.38}, {"member": "bare Rh(111)", "note": "At 4.02 molecules per nm².", "rev-vdW-DF2": -0.31, "r²SCAN+rVV10": -0.3, "optB88-vdW": -0.22, "BEEF-vdW": -0.06}, {"member": "bare Ru(0001)", "note": "At 3.97 molecules per nm².", "rev-vdW-DF2": -0.16, "r²SCAN+rVV10": -0.18, "optB88-vdW": -0.07, "BEEF-vdW": 0.1}, {"member": "bare RuAl(110)", "note": "At 3.99 molecules per nm². Another packing fell 0.27 eV a molecule lower in rev-vdW-DF2, as its C–F bond parted, so this layer may not last.", "rev-vdW-DF2": 0.33, "r²SCAN+rVV10": 0.26, "optB88-vdW": 0.4, "BEEF-vdW": 0.5}, {"member": "bare Ta(110)", "note": "At 3.26 molecules per nm². A ring has leant over, and binds the metal through its own carbons, so its values are unlike an upright layer's, which in BEEF-vdW is often the lower.", "rev-vdW-DF2": 0.48, "r²SCAN+rVV10": 0.3, "optB88-vdW": 0.56, "BEEF-vdW": 0.63}, {"member": "bare TiN(100)", "note": "At 3.74 molecules per nm².", "rev-vdW-DF2": 2.62, "r²SCAN+rVV10": 2.81, "optB88-vdW": 2.68, "BEEF-vdW": 2.82}, {"member": "bare W(110)", "note": "At 3.54 molecules per nm². Another packing fell 1.58 eV a molecule lower in rev-vdW-DF2, as its C–F bond parted, so this layer may not last.", "rev-vdW-DF2": -0.01, "r²SCAN+rVV10": -0.13, "optB88-vdW": 0.05, "BEEF-vdW": 0.14}], "agreement": {"margin": 0.3, "all methods": {"on_each_member's_sign": {"agree": 3, "disagree": 0, "too_close_to_tell": 13}, "on_each_pair's_order": {"agree": 64, "disagree": 0, "too_close_to_tell": 56}}, "r²SCAN+rVV10 against rev-vdW-DF2": {"on_each_member's_sign": {"agree": 4, "disagree": 0, "too_close_to_tell": 12}, "on_each_pair's_order": {"agree": 65, "disagree": 0, "too_close_to_tell": 55}, "mean_difference": -0.0338, "mean_absolute_difference_as_percent_of_the_mean_size": 19.4, "mean_absolute_difference_in_changes_between_members_as_percent_of_their_mean_size": 17.2}, "optB88-vdW against rev-vdW-DF2": {"on_each_member's_sign": {"agree": 6, "disagree": 0, "too_close_to_tell": 10}, "on_each_pair's_order": {"agree": 74, "disagree": 0, "too_close_to_tell": 46}, "mean_difference": 0.0713, "mean_absolute_difference_as_percent_of_the_mean_size": 15.4, "mean_absolute_difference_in_changes_between_members_as_percent_of_their_mean_size": 2.6}, "BEEF-vdW against rev-vdW-DF2": {"on_each_member's_sign": {"agree": 6, "disagree": 0, "too_close_to_tell": 10}, "on_each_pair's_order": {"agree": 69, "disagree": 0, "too_close_to_tell": 51}, "mean_difference": 0.199, "mean_absolute_difference_as_percent_of_the_mean_size": 43.0, "mean_absolute_difference_in_changes_between_members_as_percent_of_their_mean_size": 8.2}}}]}